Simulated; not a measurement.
{"formula": "MgHgSe2", "space_group": "P-4m2", "property": "Bader charges", "method": {"name": "r²SCAN+rVV10, with Bader's analysis of the density", "program": "our DFT code", "known_error": "In our tests on over 100 crystals, our DFT code's and VASP's mean charges of an element differed by 0.01 e in the median, and by about 0.3 e at most, in perchlorates, where our DFT code's match a calculation with all the electrons."}, "notes": ["A Bader charge is not an oxidation state: in a salt it's usually smaller, and in an alloy it also counts how the atoms share the space.", "Our own script averages the atoms' charges, and gives any maximum of the density on a bond between two like atoms of a non-metal or metalloid to those atoms.", "The values leave out spin–orbit coupling.", "The remaining notes are on the crystal's structure and ground state.", "Without spin–orbit coupling, a narrow gap in r²SCAN+rVV10 of a compound of Sb, Te, Hg or Tl can be too wide as well as too narrow."], "structure": {"cell": {"a": 4.298, "c": 5.941}, "sites": [["Mg", "1a", 0, 0, 0], ["Hg", "1c", 0.5, 0.5, 0.5], ["Se", "2g", 0, 0.5, 0.2355]], "relaxed_in": "r²SCAN+rVV10", "starting_structure": "a guess, made by putting other elements into a structure that a learned potential had relaxed, and scaling its cell"}, "values": {"mean_charges_e": {"Mg": 1.65, "Hg": 0.44, "Se": -1.04}, "mean_basin_volumes_Å3": {"Mg": 6.9, "Hg": 26.9, "Se": 38.0}}, "ground_state": {"method": "r²SCAN+rVV10", "program": "our DFT code", "energy_above_hull_meV_per_atom": 37, "magnetic_order": "none"}, "run_times": {"this_property": ["Our DFT code, r²SCAN+rVV10 single point with Bader charges (4 atoms, 360 k-points): 14 s on 4 vCPUs (AMD EPYC)."]}}